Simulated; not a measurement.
{"formula": "BaPt3In4", "space_group": "P4/mmm", "property": "orbital make-up of the electronic states", "method": {"name": "r²SCAN, with Löwdin's projections of the states", "program": "our DFT code", "known_error": "In our tests on 61 crystals, our DFT code and VASP agreed within 0.05 eV on a centre and 1 point on a share nine times in ten, but another choice of orbitals often changes a share by 10 to 60% of itself, and typically moves a centre by 0.1 eV, or by 0.3 for an early metal's d and 0.7 for a metal's p."}, "notes": ["Our DFT code projects the states on free atoms' orbitals, made orthogonal by Löwdin's method, and our own script averages over energy, so counts and shares are approximate.", "A shell's centre is the mean energy of the middle 80% of its filled states, over all its element's atoms, and its marks are the means around their 10% and 90% points. Its count includes its share of the bonds, so a formally empty shell has one too.", "Energies are from the Fermi level, and states are counted down to −12 eV, or −17 for Ba 5p, In 5s and In 5p. A shell may have gaps between its marks, so its centre is a mean and needn't be a level. Weight in a distant band can pull a mark far out, and the centre too.", "Densities of states are of both spins, and are converged to about 5%, except beside narrow peaks and in dips. Those at the Fermi level are averaged over about 0.1 eV, so beside a steep edge they take in its tail.", "The rest of the states lies in shells that aren't named, such as most elements' outer s, or in no orbital, as between the atoms. Most metals' empty p shells aren't projected on, so their neighbours' counts and shares take in part of that weight.", "The empty d shell of Ba is projected on for the shares, and not for the counts.", "The d shell of Ba is wide enough to take in part of the neighbours' states, so its weight at the Fermi level can be too high.", "These states are calculated without spin–orbit coupling, which would split Ba 5p, In 5p and Pt 5d."], "values": {"filled_shells": {"Ba 5p": {"electrons_per_atom": 6.0, "centre_eV": -13.36, "lower_mark_eV": -13.5, "upper_mark_eV": -12.6}, "Pt 5d": {"electrons_per_atom": 9.1, "centre_eV": -3.16, "lower_mark_eV": -4.5, "upper_mark_eV": -1.7}, "In 5s": {"electrons_per_atom": 1.2, "centre_eV": -5.77, "lower_mark_eV": -8.5, "upper_mark_eV": -1.3}, "In 5p": {"electrons_per_atom": 2.0, "centre_eV": -3.48, "lower_mark_eV": -7.6, "upper_mark_eV": -0.4}}, "states_at_the_fermi_level_per_eV_per_atom": 0.48, "mean_states_per_eV_per_atom_in_ranges_from_the_fermi_level": {"−1.5 to 0 eV": 0.45, "−0.3 to 0 eV": 0.54, "0 to 0.3 eV": 0.48, "0 to 1.5 eV": 0.42}, "shares_at_the_fermi_level_percent": {"In 5p": 44, "Pt 5d": 23, "Ba 5d": 14, "In 5s": 8, "the rest": 11}, "states_at_the_fermi_level_per_eV_per_atom_of_its_element": {"Ba 5d": 0.55, "Pt 5d": 0.29, "In 5s": 0.079, "In 5p": 0.42}}, "structure": {"cell": {"a": 4.565, "c": 8.985}, "sites": [["Ba", "1a", 0, 0, 0], ["Pt", "1b", 0, 0, 0.5], ["Pt", "2h", 0.5, 0.5, 0.1513], ["In", "4i", 0, 0.5, 0.3242]], "relaxed_in": "r²SCAN", "starting_structure": "a guess, made by putting other elements into another crystal's structure, and relaxing or resizing it with learned potentials"}, "ground_state": {"method": "r²SCAN", "program": "our DFT code", "energy_above_hull_meV_per_atom": 21, "magnetic_order": "none"}, "notes_on_the_results": {"notes": ["Within 1.5 eV of the Fermi level the density of states, per eV and atom and averaged over about 0.1 eV, is highest (0.58) at −0.25 eV. Within 1.5 eV of the Fermi level it is lowest (0.33) at the upper end of that range."]}, "run_times": {"this_property": ["Our DFT code, r²SCAN single point with density of states, 2 runs (8 atoms, 256 k-points, 1,800-point k-mesh for the density of states): 15 to 16 s each on 16 vCPUs (AMD EPYC).", "Of these, the runs added for the analysis of the shells (methods run: r²SCAN) used 4.3 vCPU-minutes.", "Of these, the runs added for the analysis of the Fermi level (methods run: r²SCAN) used 4.0 vCPU-minutes.", "A calculation may also rest on runs that weren't added for it."]}}